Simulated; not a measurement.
{"material": "Fd-3m ScNi₂(110) on P3₁21 BeF₂(10-10)", "family": "metals on semiconductors and insulators", "design": {"substrate": "BeF2", "film": "ScNi2", "fit": 1}, "method": "One abrupt interface between two stoichiometric slabs in vacuum, at 0 K, with the film strained to the substrate. Indices are on the axes of each space group's standard setting. Each crystal was relaxed beforehand in r²SCAN+rVV10 in VASP. The learned potential PET-MAD ranked its faces and endings, and with D3 chose the arrangement, and but for magnetic metals and some other magnets set the film's thinning and inner displacements and each slab's far face, which DFT holds as they are. r²SCAN+rVV10 in our DFT code (PAW, 480 eV, dipole correction) relaxed up to 6 Å on each side of the interface, and the same atoms of each slab alone, for up to three pairs of endings. The values are those of the pair whose joined cell has the lowest energy in that DFT, once their unlike far faces are allowed for. The joined cells have the same atoms, and what one far face costs more than another is taken from single points of the same method, on slabs as wide as one repeat of the ending, which have those far faces, as the potential relaxed them, under the same top. A pair whose interface has other shares of the elements can't be compared in that way. It is placed by its work of separation less the cost of its two cuts, which is the potential's with the bare slabs' gain in DFT taken off, against a pair that differs from it in nothing else, and where two do, against the one that puts it further forward. Band edges are those of the unstrained bulk crystals in HSE06, plus any spin–orbit shift, lined up by the atoms' potentials in each slab's middle, and followed to the interface along any field there.", "check_against_measurements": {"summary": "The barriers were compared with published measurements on 249 pairs, whatever face was measured and with a pair's two barriers related by its measured gap, and were 0.45 eV off for electrons and 0.53 for holes (root mean square), with the largest misses on wide gaps. Their differences between two substrates under one metal beat predicting none, though for electrons only narrowly without the gaps of over 5 eV, but those between two metals on one substrate didn't: they were 0.44 eV off against 0.38, though 70% of those measured at 0.2 eV or more had the right sign. The works were compared with those of 62 pairs, mostly from liquid drops on ceramics or glass and then raised by 28% (the median by which the solid metals' calculated surface energies exceed their liquids' measured surface tensions), and were 0.76 J/m² too high on average, most of all on nitrides, SiC and diamond, and their differences were worse than predicting none (1.04 against 0.54 J/m²). The dipole is unchecked. Where two metals' barriers were calculated to differ by 0.65 eV or more, the measured difference was typically a third of that, so a ranking of metals is the calculation's, and may not hold in real contacts. The 25 electron barriers that were calculated at 0.6 eV or less, with 1.5 eV or more for holes, were 0.5 eV too low on average. About a fifth of the library was added after this comparison: most of its magnets, ordered alloys and semimetals, every crystal of over 24 atoms, and those with Pr, Nd or a noble gas. Eleven electron barriers with those metals, seven of them Cr's, were then 0.77 eV off, or 0.43 without Cr on BN, which was 2.2 eV too low. Three more were stopped unfinished.", "properties": {"electron barrier": {"bar": "missed, with an error in a change of substrate of 0.63 eV, against a bar of 0.40 and 1.31 for predicting no change", "least_change_taken_as_resolved": "0.65 eV"}, "hole barrier": {"bar": "missed, with an error in a change of substrate of 0.80 eV, against a bar of 0.40 and 1.71 for predicting no change", "least_change_taken_as_resolved": "0.8 eV"}}, "failed": {"a barrier's change between two metals on one substrate": "an error of 0.44 eV, against a bar of 0.40 and 0.38 for predicting no change", "work of separation": "an error in a change of 1.04 J/m², against a bar of 0.45 and 0.54 for predicting no change"}}, "known_limit": "Against measurements of liquid metals on crystals with a gap, this method's works of separation did worse than predicting no change. They are those of ideal, clean faces, and can be many times the measured ones, above all on diamond, SiC and nitrides.", "warnings": ["Nothing tests how far the two crystals would react in time, or whether this interface could be grown. Other faces, endings or oxygen contents can give very different values."], "caution": "Some of these results are doubtful; see the notes after them.", "substrate": {"formula": "BeF2", "space_group": "P3_121", "lattice_lengths_A": [4.613, 4.613, 5.093], "face": "(10-10)", "cells_in_the_ending": 1, "outer_planes_before_relaxing": "F, Be at 0.5 Å, F at 1.0 Å, F at 1.6 Å", "on_the_relaxed_bare_face": "each element's outermost atom lies at a depth of 0.0 Å for F and 0.8 Å for Be", "hse06_gap_eV": 11.07, "r2scan_rvv10_gap_without_spin_orbit_coupling_eV": 9.47, "spin_orbit_coupling_included": false, "bare_ionisation_energy_eV": 11.69, "bare_electron_affinity_eV": 0.62}, "film": {"formula": "ScNi2", "space_group": "Fd-3m", "lattice_lengths_A": [6.838, 6.838, 6.838], "face": "(110)", "cells_in_the_ending": 1, "outer_planes_before_relaxing": "Sc₂Ni₂, Ni₂ at 1.2 Å, Sc₂Ni₂ at 2.4 Å", "on_the_relaxed_bare_face": "each element's outermost atom lies at a depth of 0.0 Å for Sc and 0.2 Å for Ni", "note": "The lattice lengths are the unstrained crystal's, and the bare levels the strained film's.", "bare_work_function_eV": 3.56}, "fit": "3 cells of ScNi₂(110) on 4 of BeF₂(10-10), with [1-10] along [1-210], in 94.0 Å² and 270 atoms; the film is strained by −0.7% and −4.6% in the plane and +2.1% along its normal", "values": {"electron_barrier_eV": 2.89, "hole_barrier_eV": 8.17, "work_of_separation_J_per_m2": 0.61, "shortest_distance_across_A": 2.04, "interface_dipole_eV": 0.04}, "standard_errors": {}, "definitions": {"electron_barrier_eV": "The substrate's conduction edge less the Fermi level.", "hole_barrier_eV": "The Fermi level less the substrate's valence edge.", "work_of_separation_J_per_m2": "The energy to part the interface into two relaxed slabs, with the film still strained.", "shortest_distance_across_A": "The shortest distance between an atom of the substrate and one of the film.", "interface_dipole_eV": "How far joining raises the film's levels against the substrate's, from where a common vacuum level puts them."}, "search": ["the learned potential PET-MAD, with D3's dispersion, relaxed 64 placings of 6 pairs of endings, and has a work of separation of 1.36 J/m² for this one", "BeF₂ ends, before relaxing and in one cell of its face, in F, Be at 0.5 Å, F at 1.0 Å, F at 1.6 Å", "ScNi₂ ends, before relaxing and in one cell of its face, in Sc₂Ni₂, Ni₂ at 1.2 Å, Sc₂Ni₂ at 2.4 Å"], "other_endings": null, "bonding": "shortest distance across 2.04 Å (Sc–F, the film's atom first); contacts within 1.17 times their covalent radii and 0.7 Å of both atoms' shortest: Sc–F 7.4 per nm² at 2.04–2.43 Å, Ni–Be 6.4 per nm² at 2.24–2.48 Å, Sc–Be 3.2 per nm² at 2.68–2.89 Å", "structure": {"cell_A": [[4.613, 0.0, 0.0], [0.0, 20.373, 0.0], [0.0, 0.0, 44.8]], "symbols": "F F Be Be F F F Be F F F Be Be F F F Be F F F Be Be F F F Be F F F Be Be F F F Be F F F Be Be F F F Be F F F Be Be F F F Be F F F Be Be F F F Be F F F Be Be F F F Be F F F Be Be F F F Be F F F Be Be F F F Be F F F Be Be F F F Be F F F Be Be F F F Be F F F Be Be F F F Be F F F Be Be F F F Be F F F Be Be F F F Be F F F Be Be F F F Be F F F Be Be F F F Be F F F Be Be F F F Be F F F Be Be F F F Be F F F Be Be F F F Be F Ni Ni Sc Sc Ni Ni Ni Ni Sc Sc Ni Ni Ni Ni Sc Sc Ni Ni Ni Ni Sc Sc Ni Ni Ni Ni Sc Sc Ni Ni Ni Ni Sc Sc Ni Ni Ni Ni Sc Sc Ni Ni Ni Ni Sc Sc Ni Ni Ni Ni Sc Sc Ni Ni Ni Ni Sc Sc Ni Ni Ni Ni Sc Sc Ni Ni Ni Ni Sc Sc Ni Ni Ni Ni Sc Sc Ni Ni Ni Ni Sc Sc Ni Ni Ni Ni Sc Sc Ni Ni", "substrate_atoms": 180, "positions_from_the_learned_potential_A": [[1.14, 1.49, 6.73], [2.24, 4.19, 6.88], [3.41, 3.61, 7.58], [1.27, 0.25, 7.45], [4.56, 4.52, 7.7], [3.41, 2.39, 8.42], [1.82, 0.47, 8.93], [2.52, 1.71, 9.51], [1.56, 2.82, 10.0], [3.4, 1.2, 10.67], [4.23, 3.95, 11.13], [1.05, 3.39, 11.34], [3.36, 0.02, 11.68], [1.93, 4.56, 11.87], [1.08, 2.23, 12.36], [3.91, 0.53, 13.02], [0.2, 1.7, 13.51], [3.91, 2.86, 14.0], [1.08, 1.17, 14.65], [1.93, 3.93, 15.14], [3.36, 3.4, 15.34], [1.05, 0.0, 15.68], [4.23, 4.56, 15.87], [3.39, 2.23, 16.36], [1.6, 0.53, 17.02], [2.5, 1.7, 17.5], [1.6, 2.86, 17.99], [3.39, 1.17, 18.65], [4.23, 3.93, 19.14], [1.05, 3.4, 19.33], [3.36, 0.0, 19.67], [1.93, 4.56, 19.86], [1.08, 2.23, 20.35], [3.94, 0.49, 21.04], [0.22, 1.65, 21.49], [3.88, 2.75, 22.09], [1.03, 1.18, 22.76], [1.88, 3.91, 23.06], [3.29, 3.35, 23.33], [0.92, 20.33, 23.7], [4.15, 4.56, 23.85], [3.26, 2.42, 24.68], [1.2, 0.54, 25.21], [2.41, 2.82, 25.97], [1.05, 3.13, 25.23], [1.14, 6.58, 6.73], [2.24, 9.28, 6.88], [3.41, 8.71, 7.58], [1.27, 5.34, 7.45], [4.56, 9.61, 7.7], [3.41, 7.48, 8.42], [1.82, 5.57, 8.93], [2.52, 6.8, 9.51], [1.56, 7.91, 10.0], [3.4, 6.3, 10.67], [4.23, 9.04, 11.13], [1.05, 8.49, 11.34], [3.36, 5.11, 11.68], [1.93, 9.66, 11.87], [1.08, 7.32, 12.36], [3.91, 5.62, 13.02], [0.2, 6.79, 13.51], [3.91, 7.96, 14.0], [1.08, 6.26, 14.65], [1.93, 9.02, 15.14], [3.36, 8.49, 15.34], [1.05, 5.09, 15.68], [4.23, 9.66, 15.87], [3.39, 7.32, 16.36], [1.6, 5.62, 17.02], [2.5, 6.79, 17.5], [1.6, 7.96, 17.99], [3.39, 6.26, 18.65], [4.23, 9.02, 19.14], [1.05, 8.49, 19.33], [3.36, 5.09, 19.67], [1.93, 9.66, 19.86], [1.08, 7.32, 20.35], [3.94, 5.6, 21.05], [0.1, 6.87, 21.42], [3.73, 8.03, 21.71], [0.86, 6.65, 22.82], [1.78, 9.21, 22.72], [3.18, 8.65, 22.97], [0.98, 4.32, 24.22], [4.12, 9.67, 23.65], [2.95, 7.49, 24.03], [1.66, 5.56, 24.93], [1.52, 6.97, 24.14], [0.83, 7.77, 25.27], [1.14, 11.68, 6.73], [2.24, 14.38, 6.88], [3.41, 13.8, 7.58], [1.27, 10.43, 7.45], [4.56, 14.7, 7.7], [3.41, 12.57, 8.42], [1.82, 10.66, 8.93], [2.52, 11.89, 9.51], [1.56, 13.0, 10.0], [3.4, 11.39, 10.67], [4.23, 14.14, 11.13], [1.05, 13.58, 11.34], [3.36, 10.2, 11.68], [1.93, 14.75, 11.87], [1.08, 12.42, 12.36], [3.91, 10.72, 13.02], [0.2, 11.88, 13.51], [3.91, 13.05, 14.0], [1.08, 11.35, 14.65], [1.93, 14.11, 15.14], [3.36, 13.58, 15.34], [1.05, 10.19, 15.68], [4.23, 14.75, 15.87], [3.39, 12.42, 16.36], [1.6, 10.72, 17.02], [2.5, 11.88, 17.5], [1.6, 13.05, 17.99], [3.39, 11.35, 18.65], [4.23, 14.11, 19.14], [1.05, 13.58, 19.33], [3.36, 10.19, 19.67], [1.93, 14.75, 19.86], [1.08, 12.42, 20.35], [3.88, 10.74, 21.04], [0.11, 11.98, 21.42], [3.82, 13.15, 21.89], [0.96, 11.57, 22.66], [1.93, 14.19, 23.15], [3.32, 13.54, 23.27], [0.91, 10.27, 23.42], [4.22, 14.63, 23.97], [3.37, 12.25, 24.19], [1.54, 10.57, 24.81], [2.37, 11.77, 25.26], [1.59, 13.11, 25.54], [1.14, 16.77, 6.73], [2.24, 19.47, 6.88], [3.41, 18.89, 7.58], [1.27, 15.53, 7.45], [4.56, 19.8, 7.7], [3.41, 17.67, 8.42], [1.82, 15.75, 8.93], [2.52, 16.99, 9.51], [1.56, 18.1, 10.0], [3.4, 16.48, 10.67], [4.23, 19.23, 11.13], [1.05, 18.67, 11.34], [3.36, 15.3, 11.68], [1.93, 19.84, 11.87], [1.08, 17.51, 12.36], [3.91, 15.81, 13.02], [0.2, 16.98, 13.51], [3.91, 18.14, 14.0], [1.08, 16.45, 14.65], [1.93, 19.21, 15.14], [3.36, 18.68, 15.34], [1.05, 15.28, 15.68], [4.23, 19.84, 15.87], [3.39, 17.51, 16.36], [1.6, 15.81, 17.02], [2.5, 16.98, 17.5], [1.6, 18.14, 17.99], [3.39, 16.45, 18.65], [4.23, 19.21, 19.14], [1.05, 18.68, 19.33], [3.36, 15.28, 19.67], [1.93, 19.84, 19.86], [1.08, 17.51, 20.35], [3.89, 15.8, 21.04], [0.15, 16.99, 21.44], [3.83, 18.15, 21.95], [0.98, 16.48, 22.68], [1.84, 19.25, 23.1], [3.25, 18.61, 23.27], [0.98, 15.28, 23.61], [4.1, 19.78, 23.88], [3.28, 17.38, 24.28], [1.37, 15.87, 25.07], [2.28, 17.18, 25.47], [1.44, 18.45, 25.41], [2.3, 9.01, 38.07], [4.6, 12.69, 38.07], [2.29, 13.3, 37.13], [4.6, 15.2, 37.12], [1.14, 10.85, 36.93], [3.45, 10.85, 36.93], [4.6, 12.56, 35.75], [2.29, 9.14, 35.75], [4.6, 9.97, 34.56], [2.29, 11.73, 34.57], [3.45, 14.25, 34.55], [1.14, 14.25, 34.55], [2.29, 9.15, 33.32], [4.6, 12.55, 33.32], [2.3, 13.39, 32.12], [4.6, 15.12, 32.14], [1.14, 10.84, 32.12], [3.45, 10.84, 32.11], [4.61, 12.54, 30.91], [2.29, 9.14, 30.88], [4.61, 9.91, 29.7], [2.29, 11.67, 29.77], [3.46, 14.25, 29.74], [1.14, 14.23, 29.69], [2.31, 9.04, 28.33], [4.56, 12.62, 28.47], [2.29, 13.33, 27.44], [0.1, 15.38, 26.94], [1.07, 10.84, 27.53], [3.37, 10.93, 27.41], [2.3, 2.22, 38.07], [4.6, 5.9, 38.07], [2.29, 6.5, 37.13], [4.6, 8.41, 37.12], [1.14, 4.06, 36.93], [3.45, 4.06, 36.93], [4.6, 5.77, 35.75], [2.29, 2.35, 35.75], [4.6, 3.18, 34.56], [2.29, 4.94, 34.57], [3.45, 7.46, 34.55], [1.14, 7.45, 34.55], [2.29, 2.36, 33.32], [4.6, 5.76, 33.32], [2.29, 6.58, 32.11], [4.6, 8.31, 32.12], [1.13, 4.06, 32.09], [3.44, 4.06, 32.09], [4.6, 5.77, 30.86], [2.28, 2.37, 30.84], [4.59, 3.09, 29.66], [2.28, 4.97, 29.71], [3.44, 7.46, 29.63], [1.13, 7.46, 29.61], [2.34, 2.05, 28.05], [4.55, 5.93, 28.29], [2.19, 6.38, 27.07], [4.59, 8.54, 27.04], [1.17, 4.05, 27.64], [3.49, 4.04, 27.51], [2.3, 15.8, 38.07], [4.6, 19.49, 38.07], [2.29, 20.09, 37.13], [4.6, 1.61, 37.12], [1.14, 17.64, 36.93], [3.45, 17.64, 36.93], [4.6, 19.35, 35.75], [2.29, 15.93, 35.75], [4.6, 16.76, 34.56], [2.29, 18.52, 34.57], [3.45, 0.67, 34.55], [1.14, 0.66, 34.55], [2.29, 15.94, 33.32], [4.6, 19.34, 33.32], [2.29, 20.18, 32.11], [4.6, 1.53, 32.1], [1.14, 17.66, 32.1], [3.45, 17.65, 32.1], [4.61, 19.36, 30.87], [2.29, 15.96, 30.87], [0.01, 16.71, 29.72], [2.29, 18.59, 29.68], [3.44, 0.68, 29.64], [1.14, 0.67, 29.56], [2.35, 15.75, 28.31], [4.53, 19.5, 28.29], [2.16, 19.83, 26.87], [0.06, 1.6, 26.92], [1.13, 17.61, 27.64], [3.46, 17.59, 27.49]], "relaxed_positions_A": [[1.14, 1.49, 6.73], [2.24, 4.19, 6.88], [3.41, 3.61, 7.58], [1.27, 0.25, 7.45], [4.56, 4.52, 7.7], [3.41, 2.39, 8.42], [1.82, 0.47, 8.93], [2.52, 1.71, 9.51], [1.56, 2.82, 10.0], [3.4, 1.2, 10.67], [4.23, 3.95, 11.13], [1.05, 3.39, 11.34], [3.36, 0.02, 11.68], [1.93, 4.56, 11.87], [1.08, 2.23, 12.36], [3.91, 0.53, 13.02], [0.2, 1.7, 13.51], [3.91, 2.86, 14.0], [1.08, 1.17, 14.65], [1.93, 3.93, 15.14], [3.36, 3.4, 15.34], [1.05, 0.0, 15.68], [4.23, 4.56, 15.87], [3.39, 2.23, 16.36], [1.6, 0.53, 17.02], [2.5, 1.7, 17.5], [1.6, 2.86, 17.99], [3.39, 1.17, 18.65], [4.23, 3.93, 19.14], [1.05, 3.4, 19.33], [3.36, 0.0, 19.67], [1.93, 4.56, 19.86], [1.08, 2.23, 20.35], [3.94, 0.51, 21.0], [0.21, 1.67, 21.52], [3.85, 2.77, 22.06], [1.0, 1.18, 22.76], [1.89, 3.95, 23.07], [3.29, 3.36, 23.35], [0.93, 20.33, 23.75], [4.18, 4.55, 23.82], [3.25, 2.4, 24.61], [1.22, 0.52, 25.21], [2.44, 2.75, 25.99], [1.07, 3.12, 25.22], [1.14, 6.58, 6.73], [2.24, 9.28, 6.88], [3.41, 8.71, 7.58], [1.27, 5.34, 7.45], [4.56, 9.61, 7.7], [3.41, 7.48, 8.42], [1.82, 5.57, 8.93], [2.52, 6.8, 9.51], [1.56, 7.91, 10.0], [3.4, 6.3, 10.67], [4.23, 9.04, 11.13], [1.05, 8.49, 11.34], [3.36, 5.11, 11.68], [1.93, 9.66, 11.87], [1.08, 7.32, 12.36], [3.91, 5.62, 13.02], [0.2, 6.79, 13.51], [3.91, 7.96, 14.0], [1.08, 6.26, 14.65], [1.93, 9.02, 15.14], [3.36, 8.49, 15.34], [1.05, 5.09, 15.68], [4.23, 9.66, 15.87], [3.39, 7.32, 16.36], [1.6, 5.62, 17.02], [2.5, 6.79, 17.5], [1.6, 7.96, 17.99], [3.39, 6.26, 18.65], [4.23, 9.02, 19.14], [1.05, 8.49, 19.33], [3.36, 5.09, 19.67], [1.93, 9.66, 19.86], [1.08, 7.32, 20.35], [3.95, 5.61, 21.02], [0.1, 6.88, 21.45], [3.7, 8.04, 21.68], [0.84, 6.68, 22.81], [1.78, 9.27, 22.66], [3.16, 8.68, 22.97], [0.99, 4.32, 24.27], [4.12, 9.7, 23.58], [2.88, 7.54, 24.01], [1.64, 5.61, 24.93], [1.45, 6.99, 24.18], [0.69, 7.83, 25.2], [1.14, 11.68, 6.73], [2.24, 14.38, 6.88], [3.41, 13.8, 7.58], [1.27, 10.43, 7.45], [4.56, 14.7, 7.7], [3.41, 12.57, 8.42], [1.82, 10.66, 8.93], [2.52, 11.89, 9.51], [1.56, 13.0, 10.0], [3.4, 11.39, 10.67], [4.23, 14.14, 11.13], [1.05, 13.58, 11.34], [3.36, 10.2, 11.68], [1.93, 14.75, 11.87], [1.08, 12.42, 12.36], [3.91, 10.72, 13.02], [0.2, 11.88, 13.51], [3.91, 13.05, 14.0], [1.08, 11.35, 14.65], [1.93, 14.11, 15.14], [3.36, 13.58, 15.34], [1.05, 10.19, 15.68], [4.23, 14.75, 15.87], [3.39, 12.42, 16.36], [1.6, 10.72, 17.02], [2.5, 11.88, 17.5], [1.6, 13.05, 17.99], [3.39, 11.35, 18.65], [4.23, 14.11, 19.14], [1.05, 13.58, 19.33], [3.36, 10.19, 19.67], [1.93, 14.75, 19.86], [1.08, 12.42, 20.35], [3.89, 10.76, 21.0], [0.1, 11.99, 21.44], [3.8, 13.16, 21.85], [0.95, 11.61, 22.65], [1.94, 14.21, 23.12], [3.31, 13.53, 23.28], [0.92, 10.3, 23.44], [4.23, 14.61, 23.93], [3.38, 12.22, 24.12], [1.57, 10.59, 24.78], [2.47, 11.74, 25.33], [1.7, 13.12, 25.54], [1.14, 16.77, 6.73], [2.24, 19.47, 6.88], [3.41, 18.89, 7.58], [1.27, 15.53, 7.45], [4.56, 19.8, 7.7], [3.41, 17.67, 8.42], [1.82, 15.75, 8.93], [2.52, 16.99, 9.51], [1.56, 18.1, 10.0], [3.4, 16.48, 10.67], [4.23, 19.23, 11.13], [1.05, 18.67, 11.34], [3.36, 15.3, 11.68], [1.93, 19.84, 11.87], [1.08, 17.51, 12.36], [3.91, 15.81, 13.02], [0.2, 16.98, 13.51], [3.91, 18.14, 14.0], [1.08, 16.45, 14.65], [1.93, 19.21, 15.14], [3.36, 18.68, 15.34], [1.05, 15.28, 15.68], [4.23, 19.84, 15.87], [3.39, 17.51, 16.36], [1.6, 15.81, 17.02], [2.5, 16.98, 17.5], [1.6, 18.14, 17.99], [3.39, 16.45, 18.65], [4.23, 19.21, 19.14], [1.05, 18.68, 19.33], [3.36, 15.28, 19.67], [1.93, 19.84, 19.86], [1.08, 17.51, 20.35], [3.9, 15.81, 21.0], [0.15, 17.0, 21.48], [3.83, 18.15, 21.91], [0.97, 16.48, 22.68], [1.86, 19.28, 23.05], [3.24, 18.61, 23.27], [0.99, 15.29, 23.66], [4.11, 19.76, 23.85], [3.27, 17.34, 24.2], [1.36, 15.89, 25.07], [2.34, 17.19, 25.5], [1.51, 18.47, 25.34], [2.34, 8.98, 38.14], [4.64, 12.66, 38.14], [2.34, 13.26, 37.2], [4.64, 15.16, 37.19], [1.18, 10.82, 37.01], [3.49, 10.82, 37.0], [4.64, 12.53, 35.82], [2.34, 9.11, 35.82], [4.64, 9.94, 34.64], [2.34, 11.7, 34.64], [3.49, 14.22, 34.62], [1.18, 14.21, 34.62], [2.34, 9.12, 33.39], [4.64, 12.52, 33.39], [2.34, 13.36, 32.17], [4.64, 15.08, 32.2], [1.18, 10.81, 32.18], [3.49, 10.8, 32.17], [4.65, 12.51, 30.96], [2.33, 9.1, 30.93], [4.66, 9.88, 29.74], [2.33, 11.63, 29.81], [3.5, 14.21, 29.77], [1.18, 14.2, 29.74], [2.4, 9.03, 28.36], [4.6, 12.56, 28.51], [2.31, 13.33, 27.48], [0.12, 15.37, 27.0], [1.11, 10.8, 27.54], [3.41, 10.93, 27.36], [2.34, 2.19, 38.14], [4.64, 5.87, 38.14], [2.34, 6.47, 37.2], [4.64, 8.37, 37.19], [1.18, 4.03, 37.01], [3.49, 4.03, 37.0], [4.64, 5.74, 35.82], [2.34, 2.32, 35.82], [4.64, 3.15, 34.64], [2.34, 4.91, 34.64], [3.49, 7.43, 34.62], [1.18, 7.42, 34.62], [2.34, 2.33, 33.39], [4.64, 5.73, 33.39], [2.34, 6.56, 32.16], [4.64, 8.28, 32.17], [1.18, 4.03, 32.16], [3.49, 4.03, 32.15], [4.65, 5.74, 30.92], [2.32, 2.33, 30.9], [4.65, 3.08, 29.73], [2.33, 4.9, 29.76], [3.49, 7.43, 29.68], [1.2, 7.43, 29.63], [2.39, 2.04, 28.13], [4.61, 5.84, 28.39], [2.3, 6.31, 27.17], [4.67, 8.47, 27.11], [1.22, 4.01, 27.64], [3.54, 3.99, 27.5], [2.34, 15.77, 38.14], [4.64, 19.45, 38.14], [2.34, 20.06, 37.2], [4.64, 1.58, 37.19], [1.18, 17.61, 37.01], [3.49, 17.61, 37.0], [4.64, 19.32, 35.82], [2.34, 15.9, 35.82], [4.64, 16.73, 34.64], [2.34, 18.49, 34.64], [3.49, 0.63, 34.62], [1.18, 0.63, 34.62], [2.34, 15.91, 33.39], [4.64, 19.31, 33.39], [2.33, 20.14, 32.16], [4.64, 1.49, 32.16], [1.18, 17.62, 32.16], [3.49, 17.62, 32.15], [4.65, 19.33, 30.93], [2.33, 15.92, 30.94], [0.04, 16.69, 29.78], [2.32, 18.56, 29.71], [3.48, 0.65, 29.68], [1.19, 0.64, 29.6], [2.39, 15.76, 28.39], [4.56, 19.43, 28.37], [2.2, 19.78, 26.88], [0.09, 1.49, 27.11], [1.15, 17.57, 27.64], [3.48, 17.55, 27.46]], "largest_force_eV_per_A": 0.056}, "notes_on_the_results": {"warnings": ["The joined cell has rearranged, moving an atom of Be in BeF₂ by 1.7 Å, and another search could end elsewhere.", "The crystals have begun to react or mix, and the values include that. These atoms have lost at least half of their shortest bonds to their own crystal, and are bonded to the other: 1 F of BeF₂ (from Be to Sc).", "Alone, the slab of BeF₂ has rearranged, moving an atom of Be by 1.7 Å. Its bare levels are that slab's, and the work is measured against it.", "The pairs of endings don't all have the same shares of the elements at their interfaces. Between those that differ, the true order depends on the elements' chemical potentials, which the ranking leaves out.", "The comparison with measurements ranked the pairs of endings by their works of separation less the learned potential's costs of cutting their faces, and wasn't repeated with this ranking."], "why_null": "Values of other_endings that aren't known to be sound are left out."}, "run_times": ["structure search with the learned potential PET-MAD and D3 (270 atoms): 1,193 s on 16 vCPUs (AMD EPYC).", "r²SCAN+rVV10 potentials and edges of a bulk crystal in our DFT code (9 atoms): 5 s on 16 vCPUs (AMD EPYC).", "HSE06 band edges of a bulk crystal in our DFT code (9 atoms): 9 s on 16 vCPUs (AMD EPYC).", "r²SCAN+rVV10 relaxation of a slab in our DFT code, 7 runs (90 to 270 atoms): 115 to 3,812 s each on 16 vCPUs (Intel Xeon).", "r²SCAN+rVV10 single point of a slab in our DFT code, 3 runs (270 atoms): 342 to 557 s each on 60 vCPUs (Intel Xeon).", "r²SCAN+rVV10 single point of a slab in our DFT code, 4 runs (90 to 180 atoms): 91 to 229 s each on 16 vCPUs (Intel Xeon).", "r²SCAN+rVV10 single points of two or three slabs that differ in their far faces, for the ranking, in our DFT code (45 to 54 atoms): 130 s on 16 vCPUs (Intel Xeon).", "HSE06 band edges of BeF₂, at listed points and over the zone, in our DFT code (9 atoms): 12 s on 16 vCPUs (AMD EPYC)."]}